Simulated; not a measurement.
{"material": "P6₃/mmc Nb₂GaC(0001) on P-3m1 Ge₂Sb₂Te₅(0001)", "family": "metals on semiconductors and insulators", "design": {"substrate": "Ge2Sb2Te5", "film": "Nb2GaC", "fit": 1}, "method": "One abrupt interface between two stoichiometric slabs in vacuum, at 0 K, with the film strained to the substrate. Indices are on the axes of each space group's standard setting. Each crystal was relaxed beforehand in r²SCAN+rVV10 in VASP. The learned potential PET-MAD ranked its faces and endings, and with D3 chose the arrangement, and but for magnetic metals and some other magnets set the film's thinning and inner displacements and each slab's far face, which DFT holds as they are. r²SCAN+rVV10 in our DFT code (PAW, 480 eV, dipole correction) relaxed up to 6 Å on each side of the interface, and the same atoms of each slab alone, for up to three pairs of endings. The values are those of the pair with the highest work of separation less the cost of its two cuts, which is the potential's less what the bare slabs gain in DFT. Band edges are those of the unstrained bulk crystals in HSE06, plus any spin–orbit shift from r²SCAN in VASP, lined up by the atoms' potentials in each slab's middle, and followed to the interface along any field there.", "check_against_measurements": {"summary": "The barriers were compared with published measurements on 249 pairs, whatever face was measured and with a pair's two barriers related by its measured gap, and were 0.45 eV off for electrons and 0.53 for holes (root mean square), with the largest misses on wide gaps. Their differences between two substrates under one metal beat predicting none, though for electrons only narrowly without the gaps of over 5 eV, but those between two metals on one substrate didn't: they were 0.44 eV off against 0.38, though 70% of those measured at 0.2 eV or more had the right sign. The works were compared with those of 62 pairs, mostly from liquid drops on ceramics or glass and then raised by 28% (the median by which the solid metals' calculated surface energies exceed their liquids' measured surface tensions), and were 0.76 J/m² too high on average, most of all on nitrides, SiC and diamond, and their differences were worse than predicting none (1.04 against 0.54 J/m²). The dipole is unchecked. Where two metals' barriers were calculated to differ by 0.65 eV or more, the measured difference was typically a third of that, so a ranking of metals is the calculation's, and may not hold in real contacts. The 25 electron barriers that were calculated at 0.6 eV or less, with 1.5 eV or more for holes, were 0.5 eV too low on average. About a fifth of the library was added after this comparison: most of its magnets, ordered alloys and semimetals, every crystal of over 24 atoms, and those with Pr, Nd or a noble gas. Eleven electron barriers with those metals, seven of them Cr's, were then 0.77 eV off, or 0.43 without Cr on BN, which was 2.2 eV too low. Three more were stopped unfinished.", "properties": {"electron barrier": {"bar": "missed, with an error in a change of substrate of 0.63 eV, against a bar of 0.40 and 1.31 for predicting no change", "least_change_taken_as_resolved": "0.65 eV"}, "hole barrier": {"bar": "missed, with an error in a change of substrate of 0.80 eV, against a bar of 0.40 and 1.71 for predicting no change", "least_change_taken_as_resolved": "0.8 eV"}}, "failed": {"a barrier's change between two metals on one substrate": "an error of 0.44 eV, against a bar of 0.40 and 0.38 for predicting no change", "work of separation": "an error in a change of 1.04 J/m², against a bar of 0.45 and 0.54 for predicting no change"}}, "known_limit": "Against measurements of liquid metals on crystals with a gap, this method's works of separation did worse than predicting no change. They are those of ideal, clean faces, and can be many times the measured ones, above all on diamond, SiC and nitrides.", "warnings": ["Spin–orbit coupling may close or invert Ge₂Sb₂Te₅'s gap, which these edges don't allow for, so they may be out by a few tenths of an eV.", "Ge₂Sb₂Te₅ is a small ordered cell, which stands for a crystal whose mixed atoms are usually disordered. Its gap and band edges may differ from a random one's by a few tenths of an eV.", "Nothing tests how far the two crystals would react in time, or whether this interface could be grown. Other faces, endings or oxygen contents can give very different values."], "caution": "Some of these results are doubtful; see the notes after them.", "substrate": {"formula": "Ge2Sb2Te5", "space_group": "P-3m1", "lattice_lengths_A": [4.243, 4.243, 17.33], "face": "(0001)", "cells_in_the_ending": 1, "outer_planes_before_relaxing": "Te, Sb at 1.7 Å", "on_the_relaxed_bare_face": "each element's outermost atom lies at a depth of 0.0 Å for Te, 1.7 Å for Sb and 5.4 Å for Ge", "hse06_gap_eV": 0.33, "r2scan_rvv10_gap_without_spin_orbit_coupling_eV": 0.37, "spin_orbit_coupling_included": true, "bare_ionisation_energy_eV": 4.68, "bare_electron_affinity_eV": 4.35}, "film": {"formula": "Nb2GaC", "space_group": "P6_3/mmc", "lattice_lengths_A": [3.126, 3.126, 13.54], "face": "(0001)", "cells_in_the_ending": 1, "outer_planes_before_relaxing": "Nb, C at 1.2 Å, Nb at 2.5 Å", "on_the_relaxed_bare_face": "each element's outermost atom lies at a depth of 0.0 Å for Nb, 1.1 Å for C and 4.4 Å for Ga", "note": "The lattice lengths are the unstrained crystal's, and the bare levels the strained film's.", "bare_work_function_eV": 4.71}, "fit": "7 cells of Nb₂GaC(0001) on 4 of Ge₂Sb₂Te₅(0001), with [1-540] along [11-20], in 62.4 Å² and 128 atoms; the film is strained by +2.6% and +2.6% in the plane and −2.6% along its normal", "values": {"electron_barrier_eV": 0.35, "hole_barrier_eV": -0.02, "work_of_separation_J_per_m2": 2.52, "shortest_distance_across_A": 2.71, "interface_dipole_eV": 0.01}, "standard_errors": {"electron_barrier_eV": 0.2, "hole_barrier_eV": 0.2, "interface_dipole_eV": 0.2}, "definitions": {"electron_barrier_eV": "The substrate's conduction edge less the Fermi level.", "hole_barrier_eV": "The Fermi level less the substrate's valence edge.", "work_of_separation_J_per_m2": "The energy to part the interface into two relaxed slabs, with the film still strained.", "shortest_distance_across_A": "The shortest distance between an atom of the substrate and one of the film.", "interface_dipole_eV": "How far joining raises the film's levels against the substrate's, from where a common vacuum level puts them.", "standard_errors": "Rough allowances for tied endings, a field in a slab, charge in r²SCAN's bands or a semimetal's gap on the k-mesh. They aren't statistical, and leave out the method's own error."}, "search": ["the learned potential PET-MAD, with D3's dispersion, relaxed 32 placings of 2 pairs of endings, and has a work of separation of 2.62 J/m² for this one", "Ge₂Sb₂Te₅ ends, before relaxing and in one cell of its face, in Te, Sb at 1.7 Å", "Nb₂GaC ends, before relaxing and in one cell of its face, in Nb, C at 1.2 Å, Nb at 2.5 Å"], "other_endings": [], "bonding": "shortest distance across 2.71 Å (Nb–Te, the film's atom first); contacts within 1.17 times their covalent radii and 0.7 Å of both atoms' shortest: Nb–Te 19.2 per nm² at 2.71–3.01 Å", "structure": {"cell_A": [[8.487, 0.0, 0.0], [-4.243, 7.35, 0.0], [0.0, 0.0, 60.48]], "symbols": "Te Sb Te Ge Te Ge Te Sb Te Te Sb Te Ge Te Ge Te Sb Te Te Sb Te Ge Te Ge Te Sb Te Te Sb Te Ge Te Ge Te Sb Te Te Sb Te Ge Te Ge Te Sb Te Te Sb Te Ge Te Ge Te Sb Te Te Sb Te Ge Te Ge Te Sb Te Te Sb Te Ge Te Ge Te Sb Te Ga Nb C Nb Ga Nb C Nb Ga Nb C Nb Ga Nb C Nb Ga Nb C Nb Ga Nb C Nb Ga Nb C Nb Ga Nb C Nb Ga Nb C Nb Ga Nb C Nb Ga Nb C Nb Ga Nb C Nb Ga Nb C Nb Ga Nb C Nb", "substrate_atoms": 72, "positions_from_the_learned_potential_A": [[2.12, 1.23, 7.08], [0.01, 0.0, 8.79], [0.0, 2.45, 10.81], [2.12, 1.22, 12.47], [0.0, 0.0, 14.18], [0.0, 2.45, 15.9], [2.12, 1.22, 17.56], [0.0, 0.0, 19.59], [0.0, 2.45, 21.3], [2.12, 1.22, 24.41], [0.0, 0.0, 26.11], [0.0, 2.45, 28.14], [2.12, 1.22, 29.8], [0.0, 0.0, 31.52], [0.0, 2.45, 33.23], [2.0, 1.22, 34.91], [0.63, 1.29, 37.47], [6.78, 2.17, 40.24], [0.0, 4.9, 7.08], [-2.12, 3.68, 8.79], [-2.12, 6.13, 10.81], [0.0, 4.9, 12.47], [-2.12, 3.67, 14.18], [-2.12, 6.12, 15.9], [0.0, 4.9, 17.56], [-2.12, 3.67, 19.59], [-2.12, 6.12, 21.3], [0.0, 4.9, 24.41], [-2.12, 3.67, 26.11], [-2.12, 6.12, 28.14], [0.0, 4.9, 29.8], [-2.12, 3.67, 31.52], [-2.12, 6.12, 33.23], [0.05, 4.91, 35.04], [-1.43, 3.27, 36.88], [4.08, 6.13, 40.21], [6.37, 1.23, 7.08], [4.25, 0.0, 8.79], [4.25, 2.45, 10.81], [6.36, 1.22, 12.47], [4.24, 0.0, 14.18], [4.24, 2.45, 15.9], [6.36, 1.22, 17.56], [4.24, 0.0, 19.59], [4.24, 2.45, 21.3], [6.36, 1.22, 24.41], [4.24, 0.0, 26.11], [4.24, 2.45, 28.14], [6.36, 1.22, 29.8], [4.24, 0.0, 31.52], [4.24, 2.45, 33.23], [6.26, 1.22, 34.93], [2.31, 7.21, 37.55], [3.12, 2.45, 40.21], [4.25, 4.9, 7.08], [2.13, 3.68, 8.79], [2.12, 6.13, 10.81], [4.24, 4.9, 12.47], [2.12, 3.67, 14.18], [2.12, 6.12, 15.9], [4.24, 4.9, 17.56], [2.12, 3.67, 19.59], [2.12, 6.12, 21.3], [4.24, 4.9, 24.41], [2.12, 3.67, 26.11], [2.12, 6.12, 28.14], [4.24, 4.9, 29.8], [2.12, 3.67, 31.52], [2.12, 6.12, 33.23], [4.29, 4.84, 34.81], [2.37, 4.43, 36.82], [0.4, 5.18, 40.18], [0.12, 1.8, 53.4], [-0.49, 3.55, 51.32], [1.32, 3.2, 50.13], [0.11, 1.8, 48.95], [-0.49, 3.55, 46.84], [0.11, 1.79, 44.73], [1.33, 3.19, 43.49], [-0.53, 3.56, 42.37], [6.18, 3.9, 53.4], [-2.92, 5.65, 51.32], [-1.1, 5.3, 50.13], [6.17, 3.9, 48.95], [-2.91, 5.65, 46.84], [6.18, 3.91, 44.72], [-1.05, 5.31, 43.56], [-2.89, 5.66, 42.42], [5.58, 0.75, 53.4], [4.96, 2.5, 51.32], [6.78, 2.15, 50.13], [5.57, 0.75, 48.95], [4.97, 2.5, 46.84], [5.56, 0.76, 44.72], [6.78, 2.15, 43.59], [4.98, 2.47, 42.37], [3.76, 6.0, 53.4], [7.39, 0.4, 51.32], [0.72, 0.05, 50.13], [3.75, 6.0, 48.95], [7.39, 0.4, 46.84], [3.72, 5.97, 44.7], [0.7, 0.02, 43.56], [7.41, 0.43, 42.36], [3.15, 2.85, 53.4], [2.54, 4.6, 51.32], [4.35, 4.25, 50.13], [3.14, 2.85, 48.95], [2.54, 4.6, 46.84], [3.14, 2.89, 44.71], [4.35, 4.25, 43.48], [2.53, 4.59, 42.21], [-1.7, 7.05, 53.4], [1.93, 1.45, 51.32], [3.75, 1.1, 50.13], [-1.71, 7.05, 48.95], [1.93, 1.45, 46.84], [-1.71, 7.05, 44.75], [3.73, 1.13, 43.56], [1.94, 1.42, 42.41], [0.73, 4.95, 53.4], [0.11, 6.7, 51.32], [1.93, 6.35, 50.13], [0.72, 4.95, 48.95], [0.12, 6.7, 46.84], [0.76, 4.94, 44.71], [1.92, 6.35, 43.48], [0.09, 6.71, 42.41]], "relaxed_positions_A": [[2.12, 1.23, 7.08], [0.01, 0.0, 8.79], [0.0, 2.45, 10.81], [2.12, 1.22, 12.47], [0.0, 0.0, 14.18], [0.0, 2.45, 15.9], [2.12, 1.22, 17.56], [0.0, 0.0, 19.59], [0.0, 2.45, 21.3], [2.12, 1.22, 24.41], [0.0, 0.0, 26.11], [0.0, 2.45, 28.14], [2.12, 1.22, 29.8], [0.0, 0.0, 31.52], [0.0, 2.45, 33.23], [2.01, 1.18, 34.92], [0.68, 0.99, 37.46], [6.86, 2.21, 40.33], [0.0, 4.9, 7.08], [-2.12, 3.68, 8.79], [-2.12, 6.13, 10.81], [0.0, 4.9, 12.47], [-2.12, 3.67, 14.18], [-2.12, 6.12, 15.9], [0.0, 4.9, 17.56], [-2.12, 3.67, 19.59], [-2.12, 6.12, 21.3], [0.0, 4.9, 24.41], [-2.12, 3.67, 26.11], [-2.12, 6.12, 28.14], [0.0, 4.9, 29.8], [-2.12, 3.67, 31.52], [-2.12, 6.12, 33.23], [0.07, 4.85, 34.94], [-0.67, 3.54, 37.42], [4.12, 6.18, 40.3], [6.37, 1.23, 7.08], [4.25, 0.0, 8.79], [4.25, 2.45, 10.81], [6.36, 1.22, 12.47], [4.24, 0.0, 14.18], [4.24, 2.45, 15.9], [6.36, 1.22, 17.56], [4.24, 0.0, 19.59], [4.24, 2.45, 21.3], [6.36, 1.22, 24.41], [4.24, 0.0, 26.11], [4.24, 2.45, 28.14], [6.36, 1.22, 29.8], [4.24, 0.0, 31.52], [4.24, 2.45, 33.23], [6.34, 1.19, 34.73], [2.17, 7.48, 37.34], [3.15, 2.51, 40.29], [4.25, 4.9, 7.08], [2.13, 3.68, 8.79], [2.12, 6.13, 10.81], [4.24, 4.9, 12.47], [2.12, 3.67, 14.18], [2.12, 6.12, 15.9], [4.24, 4.9, 17.56], [2.12, 3.67, 19.59], [2.12, 6.12, 21.3], [4.24, 4.9, 24.41], [2.12, 3.67, 26.11], [2.12, 6.12, 28.14], [4.24, 4.9, 29.8], [2.12, 3.67, 31.52], [2.12, 6.12, 33.23], [4.37, 4.86, 34.8], [2.21, 4.58, 36.87], [0.46, 5.24, 40.33], [0.15, 1.86, 53.51], [-0.46, 3.61, 51.43], [1.35, 3.26, 50.25], [0.14, 1.86, 49.06], [-0.46, 3.61, 46.95], [0.14, 1.85, 44.83], [1.35, 3.25, 43.59], [-0.48, 3.61, 42.47], [6.21, 3.96, 53.51], [-2.89, 5.71, 51.43], [-1.07, 5.36, 50.25], [6.2, 3.96, 49.06], [-2.89, 5.71, 46.95], [6.22, 3.97, 44.84], [-1.04, 5.38, 43.67], [-2.86, 5.73, 42.52], [5.61, 0.81, 53.51], [4.99, 2.56, 51.43], [6.81, 2.21, 50.25], [5.6, 0.81, 49.06], [4.99, 2.56, 46.95], [5.58, 0.83, 44.84], [6.81, 2.22, 43.69], [5.03, 2.56, 42.47], [3.79, 6.06, 53.51], [7.42, 0.46, 51.43], [0.75, 0.11, 50.25], [3.78, 6.06, 49.06], [7.42, 0.46, 46.95], [3.74, 6.04, 44.8], [0.74, 0.08, 43.65], [7.42, 0.47, 42.46], [3.18, 2.91, 53.51], [2.57, 4.66, 51.43], [4.38, 4.31, 50.25], [3.17, 2.91, 49.06], [2.57, 4.66, 46.95], [3.15, 2.95, 44.8], [4.4, 4.32, 43.59], [2.57, 4.65, 42.33], [-1.67, 7.11, 53.51], [1.96, 1.51, 51.43], [3.78, 1.16, 50.25], [-1.68, 7.11, 49.06], [1.96, 1.51, 46.95], [-1.68, 7.12, 44.87], [3.76, 1.2, 43.66], [1.97, 1.48, 42.51], [0.76, 5.01, 53.51], [0.14, 6.76, 51.43], [1.96, 6.41, 50.25], [0.75, 5.01, 49.06], [0.14, 6.76, 46.95], [0.77, 5.01, 44.8], [1.95, 6.42, 43.59], [0.11, 6.79, 42.53]], "largest_force_eV_per_A": 0.044}, "notes_on_the_results": {"warnings": ["The Fermi level has reached r²SCAN's own valence band, whose carriers hold it back, so the barriers are less sure. The edges are read just behind the relaxed atoms.", "A negative barrier's size isn't reliable, since the edges were corrected after the charge had settled, and the k-mesh misses the band's extremum. It means that there is little or no barrier, and that the other is about the gap.", "The joined cell has rearranged, moving an atom of Te in Ge₂Sb₂Te₅ by 2.8 Å, and another search could end elsewhere.", "The crystals have begun to react or mix, and the values include that. These atoms have lost at least half of their shortest bonds to their own crystal, and are bonded to the other: 2 Te of Ge₂Sb₂Te₅ (from Sb to Nb)."]}, "run_times": ["structure search with the learned potential PET-MAD and D3 (128 atoms): 254 s on 16 vCPUs (AMD EPYC).", "r²SCAN+rVV10 potentials and edges of a bulk crystal in our DFT code (9 atoms): 9 s on 16 vCPUs (AMD EPYC).", "HSE06 band edges of a bulk crystal in our DFT code (9 atoms): 17 s on 16 vCPUs (AMD EPYC).", "r²SCAN+rVV10 relaxation of a slab in our DFT code, 3 runs (56 to 128 atoms): 82 to 509 s each on 16 vCPUs (Intel Xeon).", "r²SCAN+rVV10 single point of a slab in our DFT code, 3 runs (56 to 128 atoms): 44 to 491 s each on 16 vCPUs (Intel Xeon)."]}